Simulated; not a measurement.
{"formula": "SrSb2F12", "space_group": "P-1", "property": "orbital make-up of the electronic states", "method": {"name": "r²SCAN+rVV10, with Löwdin's projections of the states", "program": "our DFT code", "known_error": "In our tests on 61 crystals, our DFT code and VASP agreed within 0.05 eV on a centre and 1 point on a share nine times in ten, but another choice of orbitals often changes a share by 10 to 60% of itself, and typically moves a centre by 0.1 eV, or by 0.3 for an early metal's d and 0.7 for a metal's p."}, "notes": ["Our DFT code projects the states on free atoms' orbitals, made orthogonal by Löwdin's method, and our own script averages over energy, so counts and shares are approximate.", "A shell's centre is the mean energy of the middle 80% of its filled states, over all its element's atoms, and its marks are the means around their 10% and 90% points. Its count includes its share of the bonds, so a formally empty shell has one too.", "What a shell has below the lowest energy that is counted, as in the 2s bands of N, O and F, is left out, so its count can be short.", "Energies are from the valence-band top, and states are counted down to −12 eV, or −17 for Sb 5s. A shell may have gaps between its marks, so its centre is a mean and needn't be a level. Weight in a distant band can pull a mark far out, and the centre too.", "The shares of the highest filled and the lowest empty state are means over any states that are degenerate with them. Those within 0.3 eV can differ, since a flatter band nearby can outweigh that state.", "The rest of the states lies in shells that aren't named, such as most elements' outer s, or in no orbital, as between the atoms. Most metals' empty p shells aren't projected on, so their neighbours' counts and shares take in part of that weight.", "The empty d shell of Sr is projected on for the shares, and not for the counts.", "The d shell of Sr is wide enough to take in part of the neighbours' states, so its weight in the filled states can be too high.", "These states are calculated without spin–orbit coupling, which would split Sb 5p.", "The remaining notes are on the crystal's structure and ground state.", "The gap of a halide in r²SCAN+rVV10 is typically 25 to 35% too narrow, by our tests."], "caution": "The crystal's structure or ground state is in some doubt; see the notes after the results.", "structure": {"cell": {"a": 4.785, "b": 4.815, "c": 8.762, "alpha": 100.92, "beta": 91.37, "gamma": 97.77}, "sites": [["Sr", "1a", 0, 0, 0], ["Sb", "2i", 0.4113, 0.3062, 0.7246], ["F", "2i", 0.1704, 0.9541, 0.717], ["F", "2i", 0.1295, 0.4531, 0.8615], ["F", "2i", 0.2404, 0.4049, 0.555], ["F", "2i", 0.3559, 0.3358, 0.2115], ["F", "2i", 0.3041, 0.8594, 0.3832], ["F", "2i", 0.4425, 0.7946, 0.0872]], "relaxed_in": "r²SCAN+rVV10", "starting_structure": "a guess, made by putting other elements into another crystal's structure, and relaxing or resizing it with learned potentials"}, "values": {"filled_shells": {"Sb 5s": {"electrons_per_atom": 0.6, "centre_eV": -6.7, "lower_mark_eV": -6.8, "upper_mark_eV": -6.5}, "Sb 5p": {"electrons_per_atom": 0.8, "centre_eV": -3.56, "lower_mark_eV": -3.9, "upper_mark_eV": -2.0}, "F 2p": {"electrons_per_atom": 5.6, "centre_eV": -1.49, "lower_mark_eV": -3.9, "upper_mark_eV": -0.2}}, "shares_within_0.3_eV_of_the_valence_band_top_percent": {"F 2p": 99, "the rest": 1}, "shares_within_0.3_eV_of_the_conduction_band_bottom_percent": {"Sb 5s": 43, "F 2p": 31, "Sb 5p": 1, "Sr 4d": 1, "the rest": 25}, "shares_of_the_highest_filled_state_percent": {"F 2p": 99, "the rest": 1}, "shares_of_the_lowest_empty_state_percent": {"Sb 5s": 41, "F 2p": 28, "the rest": 30}}, "ground_state": {"method": "r²SCAN+rVV10", "program": "our DFT code", "energy_above_hull_meV_per_atom": 0, "magnetic_order": "none"}, "notes_on_the_results": {"notes": ["The remaining notes are on the crystal's structure and ground state.", "The crystal's relaxation moved far from the starting structure."]}, "run_times": {"this_property": ["Our DFT code, r²SCAN+rVV10 single point with density of states, 2 runs (15 atoms, 108 k-points, 1,008-point k-mesh for the density of states): 34 to 35 s each on 16 vCPUs (AMD EPYC).", "Of these, the runs added for the analysis of the shells (methods run: r²SCAN+rVV10) used 9.1 vCPU-minutes.", "Of these, the runs added for the analysis of the band edges (methods run: r²SCAN+rVV10) used 9.3 vCPU-minutes.", "A calculation may also rest on runs that weren't added for it."]}}